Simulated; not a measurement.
{"material": "P4/nmm ThOTe(001) on Fd-3m MgAl₂O₄(100)", "family": "junctions of semiconductors and insulators", "design": {"substrate": "MgAl2O4", "film": "ThOTe", "fit": 1}, "method": "One abrupt interface between two stoichiometric slabs in vacuum, at 0 K, with the film strained to the substrate. Indices are on the axes of each space group's standard setting. Each crystal was relaxed beforehand in r²SCAN+rVV10 in VASP. The learned potential PET-MAD ranked its faces and endings, and with D3 chose the arrangement, and but for magnetic metals and some other magnets set the film's thinning and inner displacements and each slab's far face, which DFT holds as they are. r²SCAN+rVV10 in our DFT code (PAW, 480 eV, dipole correction) relaxed up to 6 Å on each side of the interface, and the same atoms of each slab alone, for up to three pairs of endings. The values are those of the pair with the highest work of separation less the cost of its two cuts, which is the potential's less what the bare slabs gain in DFT. That pair's bare substrate is then looked up in a table, made once beforehand, of the slabs that this library's calculations relaxed for the same cut of that face. The lowest in the same cell and on the same k-mesh is taken, unless one on another mesh, or in a smaller cell that tiles this one, is clearly lower. Any with more paired anions is passed over. The table's slab is run as it stands, in this cell and on this k-mesh, and here it's 0.81 J/m² lower than the search's own. So the work of separation, the substrate's bare levels and the dipole are that slab's. The bare film is the search's own, and may not be its lowest. The film is then joined to that slab again, as it is wherever under 0.5 J/m² of work is left. On that build the new cell ends 0.05 J/m² below the first, so it's reported, and its positions from the learned potential are that placing's. The single points of both bare slabs are then that build's too, as are the bulk runs that line the slabs up. HSE06's edges are from an earlier build, and keep the places that they have there against the middle of r²SCAN+rVV10's gap. Band edges are those of the unstrained bulk crystals in HSE06, plus any spin–orbit shift, lined up by the atoms' potentials in each slab's middle, and followed to the interface along any field there. The spin–orbit shifts of ThOTe are from r²SCAN in VASP.", "check_against_measurements": {"summary": "The valence offsets were compared with published measurements on 103 pairs, whatever face was measured, and the conduction offsets on 40, many of them derived from measured gaps. They were 0.91 and 0.93 eV off (root mean square). Half of the valence offsets were within 0.38 eV, but 19 missed by over 1 eV, and the worst by 3.9 eV. Sorted afterwards, those with a face that is said to be made neutral by a partly filled plane, or with a warning of a field, did no better than predicting no change, and those with a gap of over 6 eV were about 1.2 eV off. The work and the dipole are unchecked. About a fifth of the library was added after this comparison: most of its magnets, ordered alloys and semimetals, every crystal of over 24 atoms, and those with Pr, Nd or a noble gas.", "properties": {"valence offset": {"bar": "missed, with a mean error in a change of 0.92 eV, against a bar of 0.35 and 1.76 for predicting no change", "least_change_taken_as_resolved": "0.95 eV"}, "conduction offset": {"bar": "missed, with a mean error in a change of 0.70 eV, against a bar of 0.35 and 1.42 for predicting no change", "least_change_taken_as_resolved": "0.95 eV"}}}, "known_limit": "Our DFT code often warns that a k-mesh, which is shifted off Γ, lacks the crystal's symmetry. For 107 bulk crystals with that warning, the HSE06 gaps were within 0.1 eV of VASP's. Its effect on the slabs is untested.", "warnings": ["Nothing tests how far the two crystals would react in time, or whether this interface could be grown. Other faces, endings or oxygen contents can give very different values."], "caution": "Some of these results are doubtful; see the notes after them.", "substrate": {"formula": "MgAl2O4", "space_group": "Fd-3m", "lattice_lengths_A": [8.062, 8.062, 8.062], "face": "(100)", "cells_in_the_ending": 1, "outer_planes_before_relaxing": "AlO₂, Mg at 1.1 Å, Al₂O₄ at 2.1 Å (the cut goes through a plane of Al₂O₄, and leaves it partly filled, with AlO₂)", "on_the_relaxed_bare_face": "each element's outermost atom lies at a depth of 0.0 Å for O, 1.0 Å for Al and 1.2 Å for Mg", "hse06_gap_eV": 7.27, "r2scan_rvv10_gap_without_spin_orbit_coupling_eV": 6.23, "spin_orbit_coupling_included": false, "bare_ionisation_energy_eV": 8.95, "bare_electron_affinity_eV": 1.68}, "film": {"formula": "ThOTe", "space_group": "P4/nmm", "lattice_lengths_A": [4.131, 4.131, 7.666], "face": "(001)", "cells_in_the_ending": 1, "outer_planes_before_relaxing": "Te, Th at 1.5 Å, O₂ at 2.8 Å", "on_the_relaxed_bare_face": "each element's outermost atom lies at a depth of 0.0 Å for Te, 1.6 Å for Th and 2.9 Å for O", "note": "The lattice lengths are the unstrained crystal's, and the bare levels the strained film's.", "hse06_gap_eV": 0.54, "r2scan_rvv10_gap_without_spin_orbit_coupling_eV": 0.61, "spin_orbit_coupling_included": true, "bare_ionisation_energy_eV": 5.32, "bare_electron_affinity_eV": 4.77}, "fit": "2 cells of ThOTe(001) on 1 of MgAl₂O₄(100), with [1-10] along [011], in 32.5 Å² and 99 atoms; the film is strained by −2.4% and −2.4% in the plane and +5.3% along its normal", "values": {"valence_offset_eV": null, "conduction_offset_eV": null, "work_of_separation_J_per_m2": null, "shortest_distance_across_A": null, "interface_dipole_eV": null, "alignment": null}, "standard_errors": {"valence_offset_eV": null, "conduction_offset_eV": null, "work_of_separation_J_per_m2": null, "shortest_distance_across_A": null, "interface_dipole_eV": null}, "definitions": {"valence_offset_eV": "The film's valence edge less the substrate's.", "conduction_offset_eV": "The film's conduction edge less the substrate's.", "work_of_separation_J_per_m2": "The energy to part the interface into two relaxed slabs, with the film still strained.", "shortest_distance_across_A": "The shortest distance between an atom of the substrate and one of the film.", "interface_dipole_eV": "How far joining raises the film's levels against the substrate's, from where a common vacuum level puts them.", "standard_errors": "Rough allowances for tied endings or joined cells, a field in a slab, charge in r²SCAN's bands or a semimetal's gap on the k-mesh. They aren't statistical, and leave out the method's own error."}, "search": ["MgAl₂O₄ ends, before relaxing and in one cell of its face, in AlO₂, Mg at 1.1 Å, Al₂O₄ at 2.1 Å (the cut goes through a plane of Al₂O₄, and leaves it partly filled, with AlO₂)", "ThOTe ends, before relaxing and in one cell of its face, in Te, Th at 1.5 Å, O₂ at 2.8 Å"], "other_endings": [], "bonding": null, "structure": {"cell_A": [[5.7, 0.0, 0.0], [0.0, 5.7, 0.0], [0.0, 0.0, 57.6]], "symbols": "O Al O Mg O O Al Al O O Mg O O Al Al O O Mg O O Al Al O O Mg O O Al Al O O Mg O O Al Al O O Mg O O Al Al O O Mg O O Al Al O O Mg O O Al Al O O Mg O Al O Te Th O O Th Te Te Th O O Th Te Te Th O O Th Te Te Th O O Th Te Te Th O O Th Te Te Th O O Th Te", "substrate_atoms": 63, "positions_from_the_learned_potential_A": [[1.28, 3.2, 7.22], [5.66, 3.94, 7.85], [4.09, 4.57, 7.77], [2.75, 3.1, 8.39], [5.61, 1.12, 9.47], [0.09, 4.37, 9.6], [4.18, 5.61, 9.5], [1.35, 0.05, 9.83], [2.71, 4.44, 9.84], [2.79, 1.27, 9.57], [0.01, 2.7, 10.64], [1.56, 0.08, 11.63], [4.09, 0.01, 11.51], [2.87, 1.45, 11.66], [2.83, 4.28, 11.68], [4.12, 2.85, 11.76], [1.57, 2.84, 11.78], [5.64, 5.7, 12.68], [2.85, 4.12, 13.57], [2.85, 1.58, 13.57], [1.43, 2.85, 13.68], [4.28, 2.85, 13.68], [0.0, 1.58, 13.79], [0.0, 4.12, 13.79], [2.85, 0.0, 14.69], [4.43, 2.85, 15.59], [1.27, 2.85, 15.59], [0.0, 4.28, 15.7], [0.0, 1.43, 15.7], [1.27, 0.0, 15.8], [4.43, 0.0, 15.8], [2.85, 2.85, 16.7], [0.0, 1.27, 17.6], [0.0, 4.43, 17.6], [4.28, 0.0, 17.71], [1.43, 0.0, 17.71], [2.85, 4.43, 17.82], [2.85, 1.27, 17.82], [0.0, 2.85, 18.72], [1.58, 0.0, 19.62], [4.12, 0.0, 19.62], [2.85, 1.43, 19.73], [2.85, 4.28, 19.73], [4.12, 2.85, 19.83], [1.58, 2.85, 19.83], [0.0, 0.04, 20.72], [2.85, 4.09, 21.65], [2.85, 1.58, 21.66], [1.39, 2.8, 21.76], [4.31, 2.8, 21.76], [0.0, 1.63, 21.74], [0.0, 4.18, 21.88], [2.85, 5.69, 22.68], [4.38, 2.93, 23.72], [1.32, 2.93, 23.72], [0.0, 4.32, 23.67], [4.34, 1.47, 24.88], [1.44, 5.49, 24.12], [4.26, 5.49, 24.12], [2.85, 3.84, 24.65], [0.0, 1.56, 25.87], [1.36, 1.47, 24.88], [2.85, 1.97, 25.59], [0.93, 0.38, 50.38], [3.78, 0.37, 48.78], [5.2, 4.65, 47.49], [5.2, 1.8, 47.49], [0.93, 0.38, 46.18], [3.78, 0.38, 44.63], [0.93, 0.37, 42.31], [3.78, 0.37, 40.75], [5.2, 4.65, 39.43], [5.2, 1.8, 39.43], [0.93, 0.38, 38.11], [3.78, 0.38, 36.55], [0.93, 0.37, 34.23], [3.78, 0.37, 32.67], [5.2, 4.65, 31.35], [5.2, 1.8, 31.35], [0.93, 0.37, 30.04], [3.78, 0.37, 28.4], [3.78, 3.23, 50.38], [0.93, 3.22, 48.78], [2.35, 1.8, 47.49], [2.35, 4.65, 47.49], [3.78, 3.23, 46.18], [0.93, 3.23, 44.63], [3.78, 3.23, 42.31], [0.93, 3.22, 40.75], [2.35, 1.8, 39.43], [2.35, 4.65, 39.43], [3.78, 3.23, 38.11], [0.93, 3.23, 36.55], [3.78, 3.23, 34.23], [0.93, 3.23, 32.67], [2.35, 1.8, 31.35], [2.35, 4.65, 31.35], [3.78, 3.22, 30.04], [0.93, 3.22, 28.4]], "relaxed_positions_A": [[1.28, 3.2, 7.22], [5.66, 3.94, 7.85], [4.09, 4.57, 7.77], [2.75, 3.1, 8.39], [5.61, 1.12, 9.47], [0.09, 4.37, 9.6], [4.18, 5.61, 9.5], [1.35, 0.05, 9.83], [2.71, 4.44, 9.84], [2.79, 1.27, 9.57], [0.01, 2.7, 10.64], [1.56, 0.08, 11.63], [4.09, 0.01, 11.51], [2.87, 1.45, 11.66], [2.83, 4.28, 11.68], [4.12, 2.85, 11.76], [1.57, 2.84, 11.78], [5.64, 5.7, 12.68], [2.85, 4.12, 13.57], [2.85, 1.58, 13.57], [1.43, 2.85, 13.68], [4.28, 2.85, 13.68], [0.0, 1.58, 13.79], [0.0, 4.12, 13.79], [2.85, 0.0, 14.69], [4.43, 2.85, 15.59], [1.27, 2.85, 15.59], [0.0, 4.28, 15.7], [0.0, 1.43, 15.7], [1.27, 0.0, 15.8], [4.43, 0.0, 15.8], [2.85, 2.85, 16.7], [0.0, 1.27, 17.6], [0.0, 4.43, 17.6], [4.28, 0.0, 17.71], [1.43, 0.0, 17.71], [2.85, 4.43, 17.82], [2.85, 1.27, 17.82], [0.0, 2.85, 18.72], [1.58, 0.0, 19.62], [4.12, 0.0, 19.62], [2.85, 1.43, 19.73], [2.85, 4.28, 19.73], [4.12, 2.85, 19.83], [1.58, 2.85, 19.83], [0.0, 0.05, 20.72], [2.85, 4.09, 21.65], [2.85, 1.58, 21.66], [1.39, 2.8, 21.76], [4.31, 2.8, 21.76], [0.0, 1.64, 21.75], [0.0, 4.18, 21.88], [2.86, 5.69, 22.67], [4.39, 2.94, 23.73], [1.32, 2.94, 23.73], [0.0, 4.33, 23.67], [4.35, 1.46, 24.87], [1.45, 5.5, 24.11], [4.26, 5.49, 24.11], [2.85, 3.86, 24.68], [0.01, 1.51, 25.85], [1.37, 1.47, 24.86], [2.86, 1.97, 25.58], [0.91, 0.38, 50.39], [3.76, 0.38, 48.8], [5.18, 4.65, 47.5], [5.19, 1.8, 47.5], [0.91, 0.38, 46.19], [3.76, 0.38, 44.64], [0.91, 0.38, 42.32], [3.76, 0.38, 40.76], [5.18, 4.65, 39.44], [5.19, 1.8, 39.44], [0.91, 0.38, 38.13], [3.76, 0.38, 36.57], [0.91, 0.38, 34.24], [3.76, 0.38, 32.68], [5.18, 4.65, 31.37], [5.18, 1.8, 31.36], [0.91, 0.38, 30.05], [3.75, 0.35, 28.43], [3.76, 3.23, 50.39], [0.91, 3.23, 48.8], [2.33, 1.8, 47.5], [2.34, 4.65, 47.5], [3.76, 3.23, 46.19], [0.91, 3.23, 44.64], [3.76, 3.23, 42.32], [0.91, 3.23, 40.76], [2.33, 1.8, 39.44], [2.34, 4.65, 39.44], [3.76, 3.23, 38.13], [0.91, 3.23, 36.57], [3.76, 3.23, 34.24], [0.91, 3.23, 32.68], [2.33, 1.8, 31.36], [2.33, 4.65, 31.37], [3.76, 3.23, 30.05], [0.91, 3.26, 28.43]], "largest_force_eV_per_A": 0.025}, "notes_on_the_results": {"warnings": ["MgAl₂O₄'s bare levels, and so the dipole, are those of its partly filled plane, and may be far from a real surface's. So may the line-up, where the crystals hardly bond.", "The joined cell has rearranged, moving an atom of O in MgAl₂O₄ by 2.8 Å, and another search could end elsewhere.", "Alone, the slab of MgAl₂O₄ has rearranged, moving an atom of O by 2.8 Å, much as in the joined cell. Its bare levels are that slab's, and the work is measured against it.", "The two joined cells are within 0.1 J/m² of each other, so either may form. The standard errors allow half of the differences between their values.", "The comparison with measurements had each search's own bare slabs and joined cell, so it doesn't test a work that is found this way."], "why_null": "Values of valence_offset_eV, conduction_offset_eV, work_of_separation_J_per_m2, shortest_distance_across_A, interface_dipole_eV, alignment and bonding that aren't known to be sound are left out."}, "run_times": ["structure search with the learned potential PET-MAD and D3 (99 atoms): 202 s on 16 vCPUs (AMD EPYC).", "r²SCAN+rVV10 potentials and edges of a bulk crystal in our DFT code, 2 runs (6 to 14 atoms): 4 to 5 s each on 16 vCPUs (AMD EPYC).", "HSE06 band edges of a bulk crystal in our DFT code, 2 runs (6 to 14 atoms): 11 to 14 s each on 16 vCPUs (AMD EPYC, Intel Xeon).", "r²SCAN+rVV10 relaxation of a slab in our DFT code, 3 runs (36 to 99 atoms): 83 to 440 s each on 16 vCPUs (Intel Xeon).", "r²SCAN+rVV10 single point of a slab in our DFT code, 3 runs (36 to 99 atoms): 34 to 146 s each on 16 vCPUs (Intel Xeon).", "r²SCAN+rVV10 single point of the table's slab in our DFT code (63 atoms): 21 s on 16 vCPUs (AMD EPYC).", "r²SCAN+rVV10 single point of a slab in our DFT code, 4 runs (36 to 99 atoms): 34 to 257 s each on 8 vCPUs (AMD EPYC, Intel Xeon).", "potentials and band edges of a bulk crystal in our DFT code, in r²SCAN+rVV10, 2 runs (6 to 14 atoms): 9 to 12 s each on 16 vCPUs (AMD EPYC, Intel Xeon).", "search of a film's placings with the learned potential PET-MAD and D3 (99 atoms): 86 s on 16 vCPUs (AMD EPYC).", "r²SCAN+rVV10 relaxation of a slab in our DFT code (99 atoms): 430 s on 16 vCPUs (AMD EPYC).", "HSE06 band edges of MgAl₂O₄, at listed points and over the zone, in our DFT code (14 atoms): 17 s on 16 vCPUs (AMD EPYC).", "HSE06 band edges of ThOTe, at listed points and over the zone, in our DFT code (6 atoms): 16 s on 16 vCPUs (Intel Xeon)."]}